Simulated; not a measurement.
{"property": "ideal tensile strength", "host": "P", "host_structure": "black-phosphorus-type", "load": "tension along [0 1 0]", "series": ["Ideal strengths of black-phosphorus-type P", "The ideal strength of black-phosphorus-type crystals in tension along [0 1 0]"], "definition": "The crystal is stretched along [0 1 0], which is z, with its atoms and the other five stresses relaxed. The x axis is along [1 0 0]. The ideal strength is the first peak of the true stress against the engineering strain, along a path that keeps the cell's periodicity and the symmetry that the load leaves. It is an upper bound for a crystal with no defects, and real ones usually fail far below it.", "method": "r²SCAN+rVV10, rev-vdW-DF2 and optB88-vdW each relaxed the crystal and followed its own path, in VASP 6.6.1 (a patched build), in a cell of 4 atoms with 1,296 k-points and Gaussian smearing of 0.1 eV. All values are from plane waves to 600 eV and the PAW dataset P_h. Stresses were corrected for the basis's Pulay stress. An optimiser of ours relaxed whatever the load's symmetry leaves free, until what was left should change the stress by about 1% or 0.02 GPa, though a point, even the peak, can be some 6% high where the crystal is about to give way. The highest point was then nudged, within that symmetry, and relaxed again more tightly. A fall of under 2% or 0.03 GPa isn't counted as a peak. The peak is the highest calculated point, so its strain can be off by half a step, and its stress can be about 2% low. The runs had no spin, and at the highest stress a start from parallel moments found no lower state. r²SCAN+rVV10's path was tested near its highest stress, and further back if it was unstable there. The test took the phonons by finite displacements (Phonopy), at the 8 wavevectors of a supercell of 32 atoms with 32 k-points, and long waves in every direction from the elastic constants under that stress. It misses instabilities at other wavevectors, and any that has healed by that strain. Wavevectors are in the conventional cell's reciprocal vectors. Gaps are those on the k-mesh. There is no spin–orbit coupling, zero-point motion or temperature.", "known_errors": "On the cases calculated so far, the main method missed its check against published measurements, most of them taken from abstracts or at second hand: the limit in tension should be at least the strength of the best whiskers, nanowires and sheets, and was 2.4 times that at the median of 31 axes. But it was over 10% below in 5, mostly fcc metals along [1 1 0], whose measurements are themselves doubtful. Over all, the order was right in 84% of the pairs whose measurements differ by over 30%. In a sample of cases, a finer k-mesh with less smearing moved most peaks by under 1%, but several metals' by up to 7%. Where a curve pauses, the mesh can also decide whether that pause counts as the first peak, and so change the value severalfold. Single points in a second code, our DFT code, on the same structures gave most peak stresses within 2%, and all over 1 GPa within 6%. ", "peak_stress_GPa": {"r2SCAN+rVV10": 2.14, "rev-vdW-DF2": 2.49, "optB88-vdW": 2.18}, "agreement": "The methods span 0.35 GPa, or 15% of their mean size.", "strain_at_the_peak_percent": {"r2SCAN+rVV10": 12.5, "rev-vdW-DF2": 11.2, "optB88-vdW": 11.2}, "how_the_path_ends": {"r2SCAN+rVV10, rev-vdW-DF2 and optB88-vdW": "The stress passes through a smooth peak."}, "earlier_instability": "In r²SCAN+rVV10 the path becomes unstable at about 5.9% strain and 1.73 GPa, which is 81% of its highest stress, by a long elastic wave that runs along about (0, -1, 0) in x, y and z and moves the atoms along (0, 0, 1). Beyond that the crystal would leave this path. It may fail there, or turn into a less symmetric form that carries more, which wasn't followed.", "peak_stress_over_modulus_under_this_load_r2SCAN+rVV10": 0.046, "unstrained_crystal": {"space_group": "Cmce (64)", "conventional_cell_to_which_the_indices_refer": {"r2SCAN+rVV10": {"a_ang": 3.3, "b_ang": 10.681, "c_ang": 4.464}, "rev-vdW-DF2": {"a_ang": 3.33, "b_ang": 10.51, "c_ang": 4.356}, "optB88-vdW": {"a_ang": 3.338, "b_ang": 10.724, "c_ang": 4.471}}, "modulus_under_this_load_from_the_elastic_constants_r2SCAN+rVV10_GPa": 46, "the_same_from_a_parabola_through_the_path's_first_three_points_r2SCAN+rVV10_GPa": 49, "structure_r2SCAN+rVV10": {"cell_ang": [[1.65, 0.0, -5.34], [1.65, 0.0, 5.34], [0.0, -4.464, 0.0]], "atoms_ang": ["P 1.650 -0.380 -4.282", "P 1.650 -2.612 -1.058", "P 1.650 -1.852 1.058", "P 1.650 -4.084 4.282"]}}, "path_r2SCAN+rVV10": {"columns": ["strain_percent", "stress_GPa", "energy_meV_per_atom", "volume_change_percent", "strain_along_x_percent", "strain_along_y_percent", "the_P–P_bond_that_stretches_most_ang", "space_between_layers_ang", "gap_eV"], "rows": ["0.0 | 0.0 | 0.0 | 0.0 | 0.0 | 0.0 | 2.249 | 3.223 | 0.01", "1.0 | 0.46 | 0.3 | 1.1 | 0.0 | 0.1 | 2.251 | 3.276 | 0.0", "2.5 | 0.99 | 1.6 | 2.6 | -0.1 | 0.2 | 2.252 | 3.355 | 0.03", "5.0 | 1.61 | 5.7 | 5.3 | -0.2 | 0.5 | 2.254 | 3.489 | 0.09", "7.5 | 1.95 | 11.3 | 8.1 | -0.2 | 0.7 | 2.255 | 3.623 | 0.15", "10.0 | 2.13 | 17.7 | 10.8 | -0.3 | 1.0 | 2.256 | 3.758 | 0.21", "12.5 | 2.14 | 24.3 | 13.5 | -0.3 | 1.2 | 2.256 | 3.894 | 0.28", "15.0 | 2.06 | 30.8 | 16.2 | -0.3 | 1.4 | 2.255 | 4.03 | 0.34"]}, "tests_of_stability_r2SCAN+rVV10": {"columns": ["strain_percent", "lowest_phonon", "stiffness_of_the_softest_long_wave_GPa"], "rows": ["5.0 | 0.39 THz at q = (0, 1, 0) | 0.2", "7.5 | 0.36 THz at q = (0, 1, 0) | -0.4", "10.0 | 0.34 THz at q = (0, 1, 0) | -0.9"]}, "path_rev-vdW-DF2_strain_percent_and_stress_GPa": "0.0 0.0; 1.0 0.5; 2.5 1.13; 5.0 1.88; 7.5 2.26; 8.8 2.4; 10.0 2.47; 11.2 2.49; 12.5 2.47; 15.0 2.43; 17.5 2.31", "path_optB88-vdW_strain_percent_and_stress_GPa": "0.0 0.01; 1.0 0.43; 2.5 0.97; 5.0 1.6; 7.5 1.94; 10.0 2.14; 11.2 2.18; 12.5 2.18; 15.0 2.16; 17.5 2.09", "at_the_highest_stress_r2SCAN+rVV10": {"space_group": "Cmce (64)", "stresses_xx_yy_zz_yz_xz_xy_GPa_tension_positive": [-0.02, -0.02, 2.14, 0.0, 0.0, 0.0], "bonds_in_the_cell_with_their_lengths_unstrained_and_here_ang": ["2 P–P: 2.25 to 2.26", "4 P–P: 2.21 to 2.21"], "structure": {"cell_ang": [[1.645, 0.0, -6.008], [1.645, 0.0, 6.008], [0.0, -4.517, 0.0]], "atoms_ang": ["P 1.645 -0.394 -4.951", "P 1.645 -2.652 -1.057", "P 1.645 -1.865 1.057", "P 1.645 -4.123 4.951"]}}, "run_times": ["r²SCAN+rVV10 relaxation of the crystal, in VASP (4 atoms): 580 s on 16 vCPUs (AMD EPYC).", "r²SCAN+rVV10 relaxations along the path, in VASP (4 atoms): 889 s on 16 vCPUs (AMD EPYC).", "r²SCAN+rVV10 single point at the peak, and a trial of moments, in VASP (4 atoms): 242 s on 16 vCPUs (AMD EPYC).", "r²SCAN+rVV10 phonons and stiffness of the unstrained crystal, in VASP (32 atoms): 1,477 s on 32 vCPUs (AMD EPYC).", "r²SCAN+rVV10 phonons and stiffness of the strained crystal, in VASP, 3 runs (32 atoms): 928 to 1,063 s each on 32 vCPUs (AMD EPYC).", "rev-vdW-DF2 relaxation of the crystal, in VASP (4 atoms): 295 s on 16 vCPUs (AMD EPYC).", "rev-vdW-DF2 relaxations along the path, in VASP (4 atoms): 1,246 s on 16 vCPUs (Intel Xeon).", "optB88-vdW relaxation of the crystal, in VASP (4 atoms): 227 s on 16 vCPUs (AMD EPYC).", "optB88-vdW relaxations along the path, in VASP (4 atoms): 1,223 s on 16 vCPUs (Intel Xeon)."]}